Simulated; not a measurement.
{"material": "amorphous Ge₂₀Sb₁₁Te₃₅.₉Se₃₃.₁", "family": "chalcogenide glasses", "design": {"Ge": 20, "As": 0, "Sb": 11, "Si": 0, "Ga": 0, "chalcogens": {"Te": 52, "Se": 48}}, "nominal_atomic_percent": {"Ge": 20, "Sb": 11, "Te": 35.88, "Se": 33.12}, "method": "One small cell of this glass, which a learned potential quenched from the melt. r²SCAN-D3 in the DFT code relaxed the atoms without spin, in a cell whose volume the potential had set, and HSE06 was run on the result. A gap lies between a cell's highest filled and lowest empty levels at Γ. The gap without tail states leaves about four orbitals per hundred atoms out of each band. The formation energy is from the elements' crystals, with no correction. The quench is many orders of magnitude faster than any real melt's, and the glass has no hydrogen or pores, so a deposited film may be denser or lighter. This composition may crystallise or unmix when it is really melted. In tests r²SCAN-D3 lowered the potential's resting cells by 20 to 75 meV/atom, so the potential's structures are approximate.", "check_against_measurements": "None of these values has been checked against measurements.", "atoms_in_the_cell": {"Ge": 16, "Sb": 10, "Se": 27, "Te": 29}, "shows_crystalline_order": false, "formation_energy_ev_per_atom": -0.067, "r2scan_gap_ev": 0.669, "r2scan_gap_without_tail_states_ev": 1.214, "hse06_gap_ev": 0.957, "hse06_gap_without_tail_states_ev": 1.6, "relaxation": {"converged": true, "steps": 22, "energy_change_ev": -2.582, "largest_force_left_ev_per_angstrom": 0.051}, "structure_from_the_learned_potential": {"cubic_cell_side_angstrom": 14.0, "positions_angstrom": {"Ge": [[13.184, 9.696, 3.836], [10.617, 5.747, 8.946], [4.634, 7.704, 7.049], [11.004, 6.79, 3.7], [10.577, 4.819, 12.432], [5.198, 1.094, 2.044], [1.894, 8.334, 2.052], [3.396, 5.184, 11.091], [2.386, 3.873, 3.16], [12.775, 0.972, 8.625], [7.763, 7.991, 3.709], [1.271, 11.371, 11.336], [8.464, 10.714, 11.449], [12.135, 3.958, 6.837], [4.477, 9.776, 4.108], [4.636, 2.628, 13.395]], "Sb": [[1.387, 9.846, 7.764], [12.425, 3.549, 3.27], [8.606, 13.106, 1.447], [9.131, 7.678, 13.948], [12.033, 13.843, 2.528], [11.918, 12.137, 6.312], [7.908, 11.039, 6.404], [11.939, 12.176, 12.174], [1.583, 13.496, 13.961], [0.895, 6.209, 13.574]], "Se": [[1.037, 8.103, 4.229], [1.958, 7.053, 11.339], [3.287, 10.283, 2.127], [9.974, 10.655, 13.298], [6.338, 3.509, 12.005], [10.21, 12.167, 3.294], [10.035, 8.651, 2.289], [10.042, 5.12, 6.694], [6.306, 11.43, 12.161], [0.187, 8.588, 0.458], [5.48, 5.744, 12.154], [13.793, 4.548, 5.248], [5.219, 0.346, 13.765], [4.74, 3.457, 1.689], [0.676, 13.695, 11.482], [13.303, 12.646, 8.478], [10.451, 0.716, 0.604], [2.692, 11.275, 13.214], [2.845, 10.621, 9.765], [13.282, 10.103, 11.32], [12.813, 4.782, 8.971], [11.675, 1.616, 6.609], [11.573, 6.933, 12.587], [12.42, 5.756, 1.985], [2.351, 7.43, 7.648], [9.149, 4.673, 10.493], [2.981, 6.399, 1.175]], "Te": [[8.137, 8.249, 10.616], [8.825, 4.845, 0.571], [12.171, 9.302, 6.349], [4.258, 0.281, 10.446], [6.112, 5.932, 8.256], [3.914, 4.333, 8.669], [2.998, 1.885, 4.965], [6.391, 8.39, 0.801], [2.307, 3.151, 12.387], [6.961, 13.76, 9.479], [3.388, 11.213, 6.07], [2.847, 0.339, 8.106], [8.737, 5.174, 3.454], [6.852, 10.833, 3.727], [8.658, 8.187, 6.26], [4.828, 7.205, 4.445], [11.089, 1.326, 10.634], [12.41, 2.931, 12.427], [3.313, 13.771, 3.276], [5.548, 10.139, 7.817], [0.54, 2.561, 1.684], [6.756, 13.896, 6.777], [9.478, 12.035, 9.438], [10.596, 8.346, 9.269], [0.196, 12.202, 4.615], [5.359, 8.986, 12.314], [1.012, 2.338, 8.719], [7.45, 0.931, 3.294], [13.288, 11.94, 0.793]]}}, "structure_relaxed_by_dft": {"cubic_cell_side_angstrom": 14.0, "positions_angstrom": {"Ge": [[12.819, 10.008, 3.497], [10.564, 5.663, 9.239], [4.917, 7.613, 7.185], [11.157, 6.912, 3.452], [11.081, 4.834, 12.699], [5.035, 0.928, 2.613], [1.736, 8.332, 2.258], [3.622, 5.204, 11.524], [2.296, 3.948, 3.494], [13.125, 1.112, 8.658], [7.747, 7.655, 3.264], [1.391, 11.276, 11.172], [8.456, 10.779, 11.009], [12.057, 4.015, 7.017], [4.589, 9.531, 4.082], [4.462, 2.528, 13.921]], "Sb": [[1.651, 9.581, 7.655], [12.41, 3.551, 3.306], [8.194, 13.214, 1.382], [9.215, 7.959, 13.607], [11.72, 0.13, 1.841], [11.883, 12.56, 6.191], [8.362, 10.306, 6.169], [11.881, 12.03, 11.229], [1.417, 13.481, 13.761], [0.757, 6.206, 13.729]], "Se": [[0.692, 8.558, 4.36], [2.237, 7.088, 11.678], [3.473, 10.042, 2.094], [9.965, 10.921, 12.866], [6.286, 3.314, 12.668], [10.148, 12.36, 2.904], [9.945, 8.638, 2.052], [9.752, 4.559, 7.252], [6.302, 11.708, 11.408], [0.212, 8.663, 0.493], [5.605, 5.552, 12.848], [13.378, 4.951, 5.291], [5.004, 0.238, 0.275], [4.536, 3.309, 2.295], [0.905, 13.64, 11.186], [13.441, 12.754, 8.344], [9.734, 0.848, 0.16], [2.621, 11.254, 13.203], [3.009, 10.783, 9.558], [13.497, 9.895, 10.913], [12.864, 4.948, 9.044], [11.902, 1.676, 6.671], [12.188, 6.803, 12.304], [12.463, 5.613, 1.791], [2.65, 7.239, 7.932], [9.357, 4.615, 11.032], [2.761, 6.295, 1.637]], "Te": [[7.86, 8.319, 10.267], [8.93, 5.039, 0.389], [11.705, 9.798, 6.042], [4.196, 0.396, 10.72], [6.302, 5.631, 8.19], [4.334, 4.081, 9.27], [2.133, 1.59, 5.244], [6.57, 8.727, 0.38], [2.278, 3.284, 12.774], [6.831, 0.548, 9.864], [3.676, 10.997, 6.127], [3.314, 0.73, 7.965], [8.998, 5.089, 3.193], [6.844, 10.806, 3.787], [8.557, 7.551, 5.86], [4.685, 7.029, 4.604], [11.272, 1.374, 10.567], [12.527, 2.591, 12.696], [2.964, 13.645, 3.524], [5.872, 10.189, 7.832], [0.633, 2.543, 1.906], [6.443, 13.366, 7.44], [9.828, 11.851, 9.119], [10.491, 8.251, 9.207], [13.702, 12.597, 4.085], [5.345, 9.35, 11.999], [1.311, 2.566, 8.718], [7.393, 0.84, 3.576], [13.004, 12.116, 0.334]]}}, "run_times": ["a learned potential's quench at 0.5 K/ps in LAMMPS, 4 melts to a run, 4 runs (399 to 401 atoms): 4,671 to 7,175 s each on 4 vCPUs (AMD EPYC, Intel Xeon).", "a learned potential's quench of 6 small cells in LAMMPS (78 atoms): 210 s on 4 vCPUs (AMD EPYC).", "r²SCAN-D3 relaxation, 6 runs (78 to 82 atoms): 235 to 442 s each on 16 vCPUs (Intel Xeon).", "r²SCAN-D3 single point, 6 runs (78 to 82 atoms): 13 to 33 s each on 16 vCPUs (Intel Xeon).", "HSE06 single point, 6 runs (78 to 82 atoms): 53 to 115 s each on 16 vCPUs (Intel Xeon)."]}